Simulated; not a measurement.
{"formula": "Ba4CuZn2Si20", "space_group": "Ama2", "property": "Bader charges", "method": {"name": "r²SCAN, with Bader's analysis of the density", "program": "our DFT code", "known_error": "In our tests on over 100 crystals, our DFT code's and VASP's mean charges of an element differed by 0.01 e in the median, and by about 0.3 e at most, in perchlorates, where our DFT code's match a calculation with all the electrons."}, "notes": ["Sites are numbered by element in the order of the structure's list, and are given only where an element's atoms differ by 0.05 e or more.", "A Bader charge is not an oxidation state: in a salt it's usually smaller, and in an alloy it also counts how the atoms share the space.", "Our own script averages the atoms' charges, and gives any maximum of the density on a bond between two like atoms of a non-metal or metalloid to those atoms.", "Electrons between the atoms, as in an electride, count as an atom's unless the density has a maximum there."], "values": {"mean_charges_e": {"Ba": 1.35, "Cu": -0.34, "Zn": 0.03, "Si": -0.26}, "charges_of_unlike_sites_e": {"Ba1": 1.39, "Ba2": 1.38, "Ba3": 1.23, "Ba4": 1.39, "Si1": -0.32, "Si2": -0.18, "Si3": -0.34, "Si4": -0.2, "Si5": -0.34, "Si6": -0.2, "Si7": -0.2, "Si8": -0.22, "Si9": -0.23, "Si10": -0.22, "Si11": -0.3, "Si12": -0.33}, "mean_basin_volumes_Å3": {"Ba": 25.9, "Cu": 17.1, "Zn": 17.5, "Si": 20.3}}, "structure": {"cell": {"a": 10.405, "b": 14.693, "c": 14.694}, "sites": [["Ba", "4a", 0, 0, 0], ["Ba", "4b", 0.25, 0.124, 0.3654], ["Ba", "4b", 0.25, 0.251, 0.7451], ["Ba", "4b", 0.25, 0.3703, 0.1191], ["Cu", "4b", 0.25, 0.1251, 0.1202], ["Zn", "4a", 0, 0, 0.4953], ["Zn", "4b", 0.25, 0.3751, 0.37], ["Si", "4b", 0.25, 0.04, 0.8407], ["Si", "4b", 0.25, 0.1555, 0.9624], ["Si", "4b", 0.25, 0.3451, 0.5351], ["Si", "4b", 0.25, 0.4674, 0.6514], ["Si", "8c", 0.0552, 0.3074, 0.3024], ["Si", "8c", 0.0612, 0.1884, 0.1834], ["Si", "8c", 0.0661, 0.066, 0.7458], ["Si", "8c", 0.066, 0.2504, 0.561], ["Si", "8c", 0.0657, 0.4341, 0.7447], ["Si", "8c", 0.0659, 0.2491, 0.9291], ["Si", "8c", 0.1329, 0.0974, 0.5926], ["Si", "8c", 0.1322, 0.4022, 0.8975]], "relaxed_in": "r²SCAN", "starting_structure": "a guess, made by putting other elements into another crystal's structure, and relaxing or resizing it with learned potentials"}, "ground_state": {"method": "r²SCAN", "program": "our DFT code", "energy_above_hull_meV_per_atom": 0, "magnetic_order": "none"}, "run_times": {"this_property": ["Our DFT code, r²SCAN single point with Bader charges (54 atoms, 96 k-points): 72 s on 16 vCPUs (AMD EPYC)."]}}